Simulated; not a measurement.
{"material": "P4/mmm TiAlN₂(001) [rock salt (100)] on F-43m CdSe(110)", "family": "metals on semiconductors and insulators", "design": {"substrate": "CdSe F-43m", "film": "TiAlN2", "fit": 1}, "method": "One abrupt interface between two stoichiometric slabs in vacuum, at 0 K, with the film strained to the substrate. Indices are on the axes of each space group's standard setting. Each crystal was relaxed beforehand in r²SCAN+rVV10 in VASP. The learned potential PET-MAD ranked its faces and endings, and with D3 chose the arrangement, and but for magnetic metals and some other magnets set the film's thinning and inner displacements and each slab's far face, which DFT holds as they are. r²SCAN+rVV10 in our DFT code (PAW, 480 eV, dipole correction) relaxed up to 6 Å on each side of the interface, and the same atoms of each slab alone, for up to three pairs of endings. The values are those of the pair with the highest work of separation less the cost of its two cuts, which is the potential's less what the bare slabs gain in DFT. Band edges are those of the unstrained bulk crystals in HSE06, plus any spin–orbit shift from r²SCAN in VASP, lined up by the atoms' potentials in each slab's middle, and followed to the interface along any field there.", "check_against_measurements": {"summary": "The barriers were compared with published measurements on 249 pairs, whatever face was measured and with a pair's two barriers related by its measured gap, and were 0.45 eV off for electrons and 0.53 for holes (root mean square), with the largest misses on wide gaps. Their differences between two substrates under one metal beat predicting none, though for electrons only narrowly without the gaps of over 5 eV, but those between two metals on one substrate didn't: they were 0.44 eV off against 0.38, though 70% of those measured at 0.2 eV or more had the right sign. The works were compared with those of 62 pairs, mostly from liquid drops on ceramics or glass and then raised by 28% (the median by which the solid metals' calculated surface energies exceed their liquids' measured surface tensions), and were 0.76 J/m² too high on average, most of all on nitrides, SiC and diamond, and their differences were worse than predicting none (1.04 against 0.54 J/m²). The dipole is unchecked. Where two metals' barriers were calculated to differ by 0.65 eV or more, the measured difference was typically a third of that, so a ranking of metals is the calculation's, and may not hold in real contacts. The 25 electron barriers that were calculated at 0.6 eV or less, with 1.5 eV or more for holes, were 0.5 eV too low on average. About a fifth of the library was added after this comparison: most of its magnets, ordered alloys and semimetals, every crystal of over 24 atoms, and those with Pr, Nd or a noble gas. Eleven electron barriers with those metals, seven of them Cr's, were then 0.77 eV off, or 0.43 without Cr on BN, which was 2.2 eV too low. Three more were stopped unfinished.", "properties": {"electron barrier": {"bar": "missed, with an error in a change of substrate of 0.63 eV, against a bar of 0.40 and 1.31 for predicting no change", "least_change_taken_as_resolved": "0.65 eV"}, "hole barrier": {"bar": "missed, with an error in a change of substrate of 0.80 eV, against a bar of 0.40 and 1.71 for predicting no change", "least_change_taken_as_resolved": "0.8 eV"}}, "failed": {"a barrier's change between two metals on one substrate": "an error of 0.44 eV, against a bar of 0.40 and 0.38 for predicting no change", "work of separation": "an error in a change of 1.04 J/m², against a bar of 0.45 and 0.54 for predicting no change"}}, "known_limit": "Against measurements of liquid metals on crystals with a gap, this method's works of separation did worse than predicting no change. They are those of ideal, clean faces, and can be many times the measured ones, above all on diamond, SiC and nitrides. Our DFT code often warns that a k-mesh, which is shifted off Γ, lacks the crystal's symmetry. For 107 bulk crystals with that warning, the HSE06 gaps were within 0.1 eV of VASP's. Its effect on the slabs is untested.", "warnings": ["Under this face, TiAlN₂'s ordered cell has planes with unlike shares of Al and Ti, where a random alloy's are alike. So its bare levels and the values belong to this ordering and ending, and needn't be the alloy's.", "TiAlN₂ is a small ordered cell, which stands for a crystal whose mixed atoms are usually disordered.", "Nothing tests how far the two crystals would react in time, or whether this interface could be grown. Other faces, endings or oxygen contents can give very different values."], "caution": "Some of these results are doubtful; see the notes after them.", "substrate": {"formula": "CdSe", "space_group": "F-43m", "lattice_lengths_A": [6.111, 6.111, 6.111], "face": "(110)", "cells_in_the_ending": 1, "outer_planes_before_relaxing": "CdSe, CdSe at 2.2 Å", "on_the_relaxed_bare_face": "each element's outermost atom lies at a depth of 0.0 Å for Se and 0.7 Å for Cd", "hse06_gap_eV": 1.39, "r2scan_rvv10_gap_without_spin_orbit_coupling_eV": 1.01, "spin_orbit_coupling_included": true, "bare_ionisation_energy_eV": 6.18, "bare_electron_affinity_eV": 4.79}, "film": {"formula": "TiAlN2", "space_group": "P4/mmm", "lattice_lengths_A": [2.923, 2.923, 4.207], "face": "(001)", "cells_in_the_ending": 1, "outer_planes_before_relaxing": "TiN, AlN at 2.1 Å", "on_the_relaxed_bare_face": "each element's outermost atom lies at a depth of 0.0 Å for N, 0.0 Å for Ti and 2.0 Å for Al", "note": "The lattice lengths are the unstrained crystal's, and the bare levels the strained film's.", "bare_work_function_eV": 1.73}, "fit": "6 cells of TiAlN₂(001) on 2 of CdSe(110), with [100] along [001], in 52.8 Å² and 116 atoms; the film is strained by +4.5% and −1.5% in the plane and −0.8% along its normal", "values": {"electron_barrier_eV": -0.27, "hole_barrier_eV": 1.66, "work_of_separation_J_per_m2": 0.98, "shortest_distance_across_A": 2.7, "interface_dipole_eV": -2.79}, "standard_errors": {"electron_barrier_eV": 0.27, "hole_barrier_eV": 0.27, "interface_dipole_eV": 0.27}, "definitions": {"electron_barrier_eV": "The substrate's conduction edge less the Fermi level.", "hole_barrier_eV": "The Fermi level less the substrate's valence edge.", "work_of_separation_J_per_m2": "The energy to part the interface into two relaxed slabs, with the film still strained.", "shortest_distance_across_A": "The shortest distance between an atom of the substrate and one of the film.", "interface_dipole_eV": "How far joining raises the film's levels against the substrate's, from where a common vacuum level puts them.", "standard_errors": "Rough allowances for tied endings, a field in a slab, charge in r²SCAN's bands or a semimetal's gap on the k-mesh. They aren't statistical, and leave out the method's own error."}, "search": ["the learned potential PET-MAD, with D3's dispersion, relaxed 32 placings of 2 pairs of endings, and has a work of separation of 0.95 J/m² for this one", "CdSe ends, before relaxing and in one cell of its face, in CdSe, CdSe at 2.2 Å", "TiAlN₂ ends, before relaxing and in one cell of its face, in TiN, AlN at 2.1 Å", "TiAlN₂'s indices are on its ordered cell's axes, and its (001) is the (100) face of its parent rock salt"], "other_endings": ["in the same DFT with TiAlN₂ ending in AlN, TiN at 2.1 Å, which ranks 0.39 J/m² behind: electron barrier −0.64 eV, hole barrier 2.03 eV, dipole −1.44 eV and work of separation 0.59 J/m², with a bare work function of 2.71 eV for TiAlN₂ and N–Cd nearest across (its joined cell's furthest atom, of Cd, moved 0.33 Å; less sure, for charge in r²SCAN's own bands and a negative barrier)"], "bonding": "shortest distance across 2.70 Å (Ti–Se, the film's atom first); contacts within 1.17 times their covalent radii and 0.7 Å of both atoms' shortest: Ti–Se 3.8 per nm² at 2.70 Å, Ti–Cd 1.9 per nm² at 2.79 Å", "structure": {"cell_A": [[0.0, 6.111, 0.0], [-8.642, 0.0, 0.0], [0.0, 0.0, 48.0]], "symbols": "Cd Se Cd Se Cd Se Cd Se Cd Se Cd Se Cd Se Cd Se Cd Se Cd Se Cd Se Cd Se Cd Se Cd Se Cd Se Cd Se Cd Se Cd Se Cd Se Cd Se Cd Se Cd Se Al N Ti N Al N Ti N Al N Ti N Al N Ti N Al N Ti N Al N Ti N Al N Ti N Al N Ti N Al N Ti N Al N Ti N Al N Ti N Al N Ti N Al N Ti N Al N Ti N Al N Ti N Al N Ti N Al N Ti N Al N Ti N", "substrate_atoms": 44, "positions_from_the_learned_potential_A": [[-4.32, 0.48, 7.27], [-2.15, 1.69, 6.54], [-2.16, 3.07, 8.76], [-4.32, 4.6, 8.93], [-4.32, 0.04, 11.09], [-2.16, 1.57, 11.0], [-2.16, 3.06, 13.19], [-4.32, 4.58, 13.19], [-4.32, 0.0, 15.36], [-2.16, 1.53, 15.36], [-2.16, 3.06, 17.52], [-4.32, 4.58, 17.52], [-4.32, 0.0, 19.68], [-2.16, 1.53, 19.68], [-2.16, 3.06, 21.84], [-4.32, 4.58, 21.84], [-4.31, 0.04, 23.92], [-2.16, 1.58, 24.05], [-2.1, 3.13, 26.19], [-4.31, 4.58, 26.09], [-4.31, 0.44, 27.71], [-2.14, 1.64, 28.39], [-8.64, 0.48, 7.27], [-6.48, 1.69, 6.54], [-6.48, 3.07, 8.76], [-8.64, 4.6, 8.93], [-8.64, 0.04, 11.09], [-6.48, 1.57, 11.0], [-6.48, 3.06, 13.19], [0.0, 4.58, 13.19], [0.0, 0.0, 15.36], [-6.48, 1.53, 15.36], [-6.48, 3.06, 17.52], [0.0, 4.58, 17.52], [0.0, 0.0, 19.68], [-6.48, 1.53, 19.68], [-6.48, 3.06, 21.84], [0.0, 4.58, 21.84], [-8.63, 0.08, 23.91], [-6.46, 1.57, 24.05], [-6.53, 3.13, 26.19], [-8.64, 4.67, 26.08], [-8.62, 5.8, 28.47], [-6.47, 1.65, 28.39], [-4.3, 3.39, 41.38], [-2.86, 4.92, 41.46], [-2.86, 4.92, 39.33], [-4.3, 3.39, 39.32], [-4.3, 3.39, 37.27], [-2.86, 4.92, 37.27], [-2.87, 4.92, 35.21], [-4.3, 3.39, 35.22], [-4.3, 3.37, 33.12], [-2.87, 4.91, 33.16], [-2.84, 4.93, 31.15], [-4.3, 3.4, 31.11], [-1.42, 3.39, 41.38], [-8.62, 4.92, 41.46], [-8.62, 4.92, 39.33], [-1.42, 3.39, 39.32], [-1.42, 3.39, 37.27], [-8.62, 4.92, 37.27], [-8.62, 4.92, 35.21], [-1.42, 3.39, 35.22], [-1.42, 3.38, 33.15], [-8.62, 4.92, 33.19], [-8.62, 4.88, 31.14], [-1.41, 3.4, 31.18], [-7.18, 3.39, 41.38], [-5.74, 4.92, 41.46], [-5.74, 4.92, 39.33], [-7.18, 3.39, 39.32], [-7.18, 3.39, 37.27], [-5.74, 4.92, 37.27], [-5.73, 4.92, 35.21], [-7.18, 3.39, 35.22], [-7.18, 3.38, 33.16], [-5.73, 4.91, 33.16], [-5.76, 4.93, 31.15], [-7.19, 3.4, 31.18], [-4.3, 0.34, 41.38], [-2.86, 1.86, 41.46], [-2.86, 1.86, 39.33], [-4.3, 0.33, 39.32], [-4.3, 0.33, 37.27], [-2.86, 1.86, 37.27], [-2.86, 1.86, 35.2], [-4.3, 0.34, 35.22], [-4.3, 0.37, 33.12], [-2.87, 1.87, 33.15], [-2.83, 1.87, 31.02], [-4.3, 0.33, 31.12], [-1.42, 0.34, 41.38], [-8.62, 1.86, 41.46], [-8.62, 1.86, 39.33], [-1.42, 0.33, 39.32], [-1.42, 0.33, 37.27], [-8.62, 1.86, 37.27], [-8.62, 1.87, 35.21], [-1.42, 0.34, 35.22], [-1.42, 0.34, 33.17], [-8.62, 1.87, 33.16], [-8.62, 1.84, 31.12], [-1.43, 0.33, 31.23], [-7.18, 0.34, 41.38], [-5.74, 1.86, 41.46], [-5.74, 1.86, 39.33], [-7.18, 0.33, 39.32], [-7.18, 0.33, 37.27], [-5.74, 1.86, 37.27], [-5.73, 1.86, 35.2], [-7.18, 0.34, 35.22], [-7.18, 0.34, 33.17], [-5.73, 1.87, 33.15], [-5.77, 1.87, 31.02], [-7.17, 0.32, 31.24]], "relaxed_positions_A": [[-4.32, 0.48, 7.27], [-2.15, 1.69, 6.54], [-2.16, 3.07, 8.76], [-4.32, 4.6, 8.93], [-4.32, 0.04, 11.09], [-2.16, 1.57, 11.0], [-2.16, 3.06, 13.19], [-4.32, 4.58, 13.19], [-4.32, 0.0, 15.36], [-2.16, 1.53, 15.36], [-2.16, 3.06, 17.52], [-4.32, 4.58, 17.52], [-4.32, 0.0, 19.68], [-2.16, 1.53, 19.68], [-2.16, 3.06, 21.84], [-4.32, 4.58, 21.84], [-4.32, 0.01, 23.96], [-2.19, 1.58, 24.04], [-2.08, 3.11, 26.22], [-4.31, 4.57, 26.14], [-4.31, 0.47, 27.75], [-2.11, 1.63, 28.42], [-8.64, 0.48, 7.27], [-6.48, 1.69, 6.54], [-6.48, 3.07, 8.76], [-8.64, 4.6, 8.93], [-8.64, 0.04, 11.09], [-6.48, 1.57, 11.0], [-6.48, 3.06, 13.19], [0.0, 4.58, 13.19], [0.0, 0.0, 15.36], [-6.48, 1.53, 15.36], [-6.48, 3.06, 17.52], [0.0, 4.58, 17.52], [0.0, 0.0, 19.68], [-6.48, 1.53, 19.68], [-6.48, 3.06, 21.84], [0.0, 4.58, 21.84], [-8.64, 0.12, 23.89], [-6.44, 1.58, 24.03], [-6.54, 3.11, 26.22], [-8.63, 4.65, 25.98], [-8.63, 5.69, 28.42], [-6.51, 1.64, 28.42], [-4.3, 3.39, 41.42], [-2.86, 4.92, 41.51], [-2.86, 4.92, 39.38], [-4.3, 3.39, 39.37], [-4.3, 3.39, 37.31], [-2.86, 4.92, 37.31], [-2.87, 4.91, 35.23], [-4.3, 3.39, 35.26], [-4.3, 3.36, 33.13], [-2.87, 4.91, 33.17], [-2.85, 4.92, 31.16], [-4.3, 3.4, 31.12], [-1.42, 3.39, 41.42], [-8.62, 4.92, 41.51], [-8.62, 4.92, 39.38], [-1.42, 3.39, 39.37], [-1.42, 3.39, 37.31], [-8.62, 4.92, 37.31], [-8.62, 4.91, 35.24], [-1.42, 3.39, 35.25], [-1.41, 3.38, 33.16], [-8.62, 4.91, 33.21], [-8.62, 4.88, 31.09], [-1.41, 3.39, 31.19], [-7.18, 3.39, 41.42], [-5.74, 4.92, 41.51], [-5.74, 4.92, 39.38], [-7.18, 3.39, 39.37], [-7.18, 3.39, 37.31], [-5.74, 4.92, 37.31], [-5.73, 4.91, 35.23], [-7.18, 3.39, 35.25], [-7.19, 3.38, 33.16], [-5.72, 4.91, 33.17], [-5.75, 4.92, 31.16], [-7.19, 3.39, 31.19], [-4.3, 0.34, 41.42], [-2.86, 1.86, 41.51], [-2.86, 1.86, 39.38], [-4.3, 0.33, 39.37], [-4.3, 0.33, 37.31], [-2.86, 1.86, 37.31], [-2.86, 1.87, 35.24], [-4.3, 0.34, 35.25], [-4.3, 0.37, 33.13], [-2.87, 1.87, 33.16], [-2.82, 1.86, 31.01], [-4.3, 0.32, 31.11], [-1.42, 0.34, 41.42], [-8.62, 1.86, 41.51], [-8.62, 1.86, 39.38], [-1.42, 0.33, 39.37], [-1.42, 0.33, 37.31], [-8.62, 1.86, 37.31], [-8.62, 1.87, 35.24], [-1.42, 0.34, 35.25], [-1.42, 0.34, 33.18], [-8.62, 1.87, 33.17], [-8.62, 1.83, 31.1], [-1.43, 0.32, 31.25], [-7.18, 0.34, 41.42], [-5.74, 1.86, 41.51], [-5.74, 1.86, 39.38], [-7.18, 0.33, 39.37], [-7.18, 0.33, 37.31], [-5.74, 1.86, 37.31], [-5.73, 1.87, 35.24], [-7.18, 0.34, 35.25], [-7.18, 0.34, 33.18], [-5.73, 1.87, 33.16], [-5.77, 1.86, 31.01], [-7.17, 0.32, 31.25]], "largest_force_eV_per_A": 0.029}, "notes_on_the_results": {"warnings": ["The Fermi level has reached r²SCAN's own conduction band, whose carriers hold it back, so the barriers are less sure. The edges are read just behind the relaxed atoms.", "A negative barrier's size isn't reliable, since the edges were corrected after the charge had settled, and the k-mesh misses the band's extremum. It means that there is little or no barrier, and that the other is about the gap."]}, "run_times": ["structure search with the learned potential PET-MAD and D3 (116 atoms): 166 s on 16 vCPUs (AMD EPYC).", "r²SCAN+rVV10 potentials and edges of a bulk crystal in our DFT code (2 atoms): 6 s on 16 vCPUs (Intel Xeon).", "HSE06 band edges of a bulk crystal in our DFT code (2 atoms): 11 s on 16 vCPUs (Intel Xeon).", "r²SCAN+rVV10 relaxation of a slab in our DFT code, 5 runs (44 to 116 atoms): 40 to 572 s each on 16 vCPUs (AMD EPYC, Intel Xeon).", "r²SCAN+rVV10 single point of a slab in our DFT code, 5 runs (44 to 116 atoms): 22 to 317 s each on 16 vCPUs (AMD EPYC, Intel Xeon)."]}